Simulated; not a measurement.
{"formula": "YTc2O8", "space_group": "P-3m1", "property": "band gap", "method": {"name": "HSE06, without phonons or spin–orbit coupling", "program": "dft", "known_error": "In our tests HSE06 and r²SCAN disagreed on which magnets are half-metals, as on Co₂MnSi and Co₂FeSi, and we have no test of one spin's gap against measurement."}, "notes": ["HSE06 exaggerates a metal's splitting of the spins, and can make a half-metal of one that really has no such gap, or no moments.", "The calculation keeps the crystal's symmetry, so it could miss a gap that needs orbitals or charges to order, or atoms to pair.", "Spin–orbit coupling, which is left out, can open a gap in a partly filled 4d or 5d shell.", "An atomic sphere holds only a third to three quarters of a 4d or 5d ion's spin.", "The remaining notes are on the crystal's structure and ground state.", "Without a U, r²SCAN+rVV10 can turn an insulating oxide or halide with moments into a metal.", "r²SCAN+rVV10 can give a metal moments that are too large, or that the real one lacks, and can choose the wrong order."], "caution": "Some of these results are doubtful; see the notes after them.", "values": {"band_gap_eV": 0.0, "gap_of_one_spin_eV": 4.25, "sizes_of_the_largest_moments_within_atomic_spheres_μB": {"Tc": 0.21}}, "structure": {"cell": {"a": 6.175, "c": 4.953}, "sites": [["Y", "1a", 0, 0, 0], ["Tc", "2d", "1/3", "2/3", 0.347], ["O", "2d", "1/3", "2/3", 0.6896], ["O", "6i", 0.1779, 0.8221, 0.2397]], "relaxed_in": "r²SCAN+rVV10", "starting_structure": "a guess, made by putting other elements into another crystal's structure, and relaxing or resizing it with learned potentials"}, "ground_state": {"method": "r²SCAN+rVV10", "program": "dft", "energy_above_hull_meV_per_atom": 18, "band_gap_eV": 0.0, "magnetic_order": "ferromagnetic"}, "notes_on_the_results": {"notes": ["It is a half-metal in HSE06: the minority spin has a gap of 4.25 eV, with the Fermi level about 4.0 eV above the gap's lower edge.", "HSE06's state is the lower of two that were found with the d or f orbitals filled differently, by 6 meV per atom.", "In r²SCAN+rVV10 it isn't a half-metal.", "The remaining notes are on the crystal's structure and ground state.", "The Tc ions lie on a symmetry axis and, by a rough count from the net moment, may have their d level partly filled. Uniform strains that split it led to no clearly lower state, but no run started from a Jahn–Teller distortion that alternates from ion to ion. So r²SCAN+rVV10 could have missed a gap that needs such a distortion, or an order of the orbitals or charges.", "The ground state's Fermi level lies about 0.5 eV above a gap of about 2.9 eV, with 1 electron between them for every 11 atoms."]}, "run_times": {"this_property": ["HSE06 single point with band energies, 2 runs (11 atoms, 150 k-points, bands at 11 k-points, spin-polarised): 92 s to 3.3 min each on 16 vCPUs (Intel Xeon).", "PBEsol+U single point, 4 runs (11 atoms, 18 k-points, spin-polarised): 5 to 34 s each on 4 vCPUs (Intel Xeon), summing to 62 s.", "PBEsol+U search for the lowest filling of the orbitals (11 atoms, 18 k-points, spin-polarised, light settings): 1.7 min on 4 vCPUs (Intel Xeon).", "PBEsol+U single point (11 atoms, 18 k-points, spin-polarised): 6 s on 4 vCPUs (Intel Xeon).", "Together these used 88 vCPU-minutes."]}}